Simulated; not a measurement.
{"material": "amorphous Si₇₇Sr₁₄Mg₉ oxynitride with 14% N", "family": "silicate, aluminate and oxynitride glasses", "design": {"Al": 0, "Mg": 9, "Sr": 14, "La": 0, "Y": 0, "Sc": 0, "Ta": 0, "Ti": 0, "nitrogen": 14}, "nominal_atomic_percent": {"Si": 29.01, "Sr": 5.28, "Mg": 3.39, "O": 53.6, "N": 8.72}, "method": "One small cell of this glass, which a learned potential quenched from the melt. r²SCAN in the DFT code relaxed the atoms without spin, in a cell whose volume the potential had set, and HSE06 was run on the result. A gap lies between a cell's highest filled and lowest empty levels at Γ, so tail and defect states count. The formation energy is from the elements' crystals and O₂ and N₂ molecules, with no correction. The quench is many orders of magnitude faster than any real melt's, and the glass has no hydrogen or pores, so a deposited film may be denser or lighter. This composition may crystallise, unmix or lose nitrogen when it is really melted.", "check_against_measurements": "None of these values has been checked against measurements.", "atoms_in_the_cell": {"Mg": 3, "N": 6, "O": 42, "Si": 22, "Sr": 4}, "shows_crystalline_order": false, "formation_energy_ev_per_atom": -2.717, "r2scan_gap_ev": 4.054, "hse06_gap_ev": 4.956, "relaxation": {"converged": true, "steps": 10, "energy_change_ev": -0.1, "largest_force_left_ev_per_angstrom": 0.047}, "structure_from_the_learned_potential": {"cubic_cell_side_angstrom": 10.238, "positions_angstrom": {"Mg": [[2.318, 7.771, 4.819], [9.65, 7.602, 2.409], [1.358, 9.852, 2.921]], "N": [[1.649, 1.16, 1.702], [6.556, 5.69, 4.879], [9.212, 5.527, 9.054], [1.494, 3.903, 5.543], [6.435, 6.148, 9.744], [4.354, 0.463, 0.947]], "O": [[7.333, 0.102, 1.048], [4.3, 4.312, 5.716], [3.415, 0.779, 6.848], [3.965, 6.833, 4.874], [5.591, 8.408, 0.431], [7.101, 2.893, 5.324], [3.233, 4.3, 3.352], [6.799, 4.484, 8.044], [6.26, 1.506, 9.428], [9.8, 8.088, 8.558], [5.233, 6.397, 7.172], [4.257, 4.466, 8.764], [5.246, 4.693, 1.666], [7.369, 0.397, 3.536], [8.697, 6.995, 3.933], [2.574, 9.778, 4.525], [8.35, 7.547, 0.578], [9.639, 1.957, 5.012], [7.566, 3.885, 0.357], [6.652, 8.396, 4.753], [0.927, 7.735, 6.234], [0.508, 7.036, 0.719], [0.461, 3.363, 3.057], [7.568, 0.417, 6.038], [9.101, 4.465, 4.927], [3.408, 2.107, 4.658], [6.573, 7.051, 2.353], [1.837, 6.854, 8.6], [9.596, 9.519, 2.528], [9.134, 1.709, 1.901], [3.305, 3.149, 0.897], [8.613, 2.411, 7.442], [2.687, 1.434, 9.295], [1.508, 9.604, 8.045], [7.482, 4.114, 2.934], [1.518, 7.674, 2.895], [5.148, 0.255, 5.036], [2.779, 5.726, 1.235], [2.933, 8.358, 0.86], [3.967, 9.384, 8.863], [0.378, 3.111, 0.328], [6.091, 2.246, 1.785]], "Si": [[0.435, 2.374, 1.748], [4.944, 5.857, 5.632], [2.994, 3.692, 4.85], [1.099, 8.022, 7.822], [2.867, 0.175, 8.258], [8.32, 1.901, 5.987], [5.976, 1.048, 0.686], [4.198, 9.156, 0.224], [2.014, 7.153, 1.416], [7.094, 7.056, 3.91], [8.392, 0.325, 2.301], [3.568, 0.606, 5.197], [0.166, 3.405, 4.667], [5.449, 5.47, 8.49], [2.965, 1.539, 0.733], [6.695, 7.285, 0.731], [7.498, 4.276, 4.527], [6.578, 3.761, 1.666], [7.68, 4.985, 9.367], [3.65, 4.443, 1.824], [6.667, 10.008, 4.83], [9.562, 6.993, 9.757]], "Sr": [[9.115, 6.425, 6.393], [5.417, 2.502, 7.429], [1.785, 4.444, 9.002], [8.783, 1.722, 9.584]]}}, "structure_relaxed_by_dft": {"cubic_cell_side_angstrom": 10.238, "positions_angstrom": {"Mg": [[2.317, 7.769, 4.849], [9.667, 7.596, 2.429], [1.346, 9.876, 2.964]], "N": [[1.642, 1.176, 1.731], [6.529, 5.689, 4.854], [9.204, 5.57, 9.051], [1.471, 3.92, 5.513], [6.429, 6.15, 9.765], [4.354, 0.448, 0.954]], "O": [[7.358, 0.091, 1.043], [4.256, 4.344, 5.748], [3.473, 0.779, 6.882], [3.983, 6.87, 4.86], [5.613, 8.441, 0.4], [7.086, 2.907, 5.315], [3.248, 4.282, 3.358], [6.822, 4.521, 8.04], [6.27, 1.448, 9.413], [9.829, 8.12, 8.6], [5.234, 6.399, 7.159], [4.279, 4.461, 8.746], [5.248, 4.691, 1.668], [7.359, 0.419, 3.528], [8.68, 6.968, 3.914], [2.542, 9.784, 4.587], [8.352, 7.573, 0.598], [9.618, 1.977, 4.985], [7.541, 3.864, 0.33], [6.674, 8.4, 4.743], [0.911, 7.711, 6.259], [0.506, 7.02, 0.747], [0.451, 3.389, 3.021], [7.552, 0.427, 6.028], [9.078, 4.469, 4.926], [3.4, 2.109, 4.694], [6.553, 7.085, 2.348], [1.884, 6.888, 8.61], [9.588, 9.51, 2.563], [9.148, 1.696, 1.873], [3.315, 3.134, 0.909], [8.584, 2.384, 7.428], [2.679, 1.408, 9.323], [1.52, 9.622, 7.992], [7.494, 4.09, 2.911], [1.521, 7.67, 2.91], [5.131, 0.228, 5.013], [2.774, 5.706, 1.254], [2.944, 8.325, 0.861], [3.942, 9.351, 8.875], [0.38, 3.106, 0.279], [6.073, 2.234, 1.758]], "Si": [[0.426, 2.398, 1.712], [4.924, 5.87, 5.626], [2.987, 3.693, 4.862], [1.116, 8.032, 7.838], [2.881, 0.175, 8.27], [8.308, 1.907, 5.964], [5.986, 1.021, 0.678], [4.192, 9.146, 0.228], [2.02, 7.135, 1.434], [7.082, 7.055, 3.899], [8.399, 0.33, 2.306], [3.565, 0.608, 5.225], [0.151, 3.429, 4.631], [5.457, 5.479, 8.479], [2.963, 1.529, 0.76], [6.694, 7.302, 0.731], [7.484, 4.279, 4.508], [6.571, 3.745, 1.644], [7.687, 4.991, 9.377], [3.655, 4.426, 1.832], [6.66, 10.014, 4.82], [9.563, 7.016, 9.781]], "Sr": [[9.105, 6.421, 6.415], [5.472, 2.512, 7.456], [1.809, 4.482, 8.984], [8.83, 1.589, 9.534]]}}, "run_times": ["a learned potential's quench at 7 K/ps in LAMMPS, 4 melts to a run, 4 runs (398 to 401 atoms): 4,617 to 4,761 s each on 4 vCPUs (AMD EPYC).", "a learned potential's quench of 6 small cells in LAMMPS (77 atoms): 247 s on 4 vCPUs (AMD EPYC).", "r²SCAN relaxation, 6 runs (77 to 82 atoms): 56 to 73 s each on 16 vCPUs (Intel Xeon).", "r²SCAN single point, 6 runs (77 to 82 atoms): 7 to 16 s each on 16 vCPUs (AMD EPYC, Intel Xeon).", "HSE06 single point, 6 runs (77 to 82 atoms): 19 to 63 s each on 16 vCPUs (Intel Xeon)."]}